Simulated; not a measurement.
{"material": "Pm-3m SrHg(110) on F-43m CdS(110)", "family": "metals on semiconductors and insulators", "design": {"substrate": "CdS F-43m", "film": "SrHg", "fit": 1}, "method": "One abrupt interface between two stoichiometric slabs in vacuum, at 0 K, with the film strained to the substrate. Indices are on the axes of each space group's standard setting. Each crystal was relaxed beforehand in r²SCAN+rVV10 in VASP. The learned potential PET-MAD ranked its faces and endings, and with D3 chose the arrangement, and but for magnetic metals and some other magnets set the film's thinning and inner displacements and each slab's far face, which DFT holds as they are. r²SCAN+rVV10 in our DFT code (PAW, 480 eV, dipole correction) relaxed up to 6 Å on each side of the interface, and the same atoms of each slab alone, for up to three pairs of endings. The values are those of the pair with the highest work of separation less the cost of its two cuts, which is the potential's less what the bare slabs gain in DFT. Band edges are those of the unstrained bulk crystals in HSE06, plus any spin–orbit shift from r²SCAN in VASP, lined up by the atoms' potentials in each slab's middle, and followed to the interface along any field there.", "check_against_measurements": {"summary": "The barriers were compared with published measurements on 249 pairs, whatever face was measured and with a pair's two barriers related by its measured gap, and were 0.45 eV off for electrons and 0.53 for holes (root mean square), with the largest misses on wide gaps. Their differences between two substrates under one metal beat predicting none, though for electrons only narrowly without the gaps of over 5 eV, but those between two metals on one substrate didn't: they were 0.44 eV off against 0.38, though 70% of those measured at 0.2 eV or more had the right sign. The works were compared with those of 62 pairs, mostly from liquid drops on ceramics or glass and then raised by 28% (the median by which the solid metals' calculated surface energies exceed their liquids' measured surface tensions), and were 0.76 J/m² too high on average, most of all on nitrides, SiC and diamond, and their differences were worse than predicting none (1.04 against 0.54 J/m²). The dipole is unchecked. Where two metals' barriers were calculated to differ by 0.65 eV or more, the measured difference was typically a third of that, so a ranking of metals is the calculation's, and may not hold in real contacts. The 25 electron barriers that were calculated at 0.6 eV or less, with 1.5 eV or more for holes, were 0.5 eV too low on average. About a fifth of the library was added after this comparison: most of its magnets, ordered alloys and semimetals, every crystal of over 24 atoms, and those with Pr, Nd or a noble gas. Eleven electron barriers with those metals, seven of them Cr's, were then 0.77 eV off, or 0.43 without Cr on BN, which was 2.2 eV too low. Three more were stopped unfinished.", "properties": {"electron barrier": {"bar": "missed, with an error in a change of substrate of 0.63 eV, against a bar of 0.40 and 1.31 for predicting no change", "least_change_taken_as_resolved": "0.65 eV"}, "hole barrier": {"bar": "missed, with an error in a change of substrate of 0.80 eV, against a bar of 0.40 and 1.71 for predicting no change", "least_change_taken_as_resolved": "0.8 eV"}}, "failed": {"a barrier's change between two metals on one substrate": "an error of 0.44 eV, against a bar of 0.40 and 0.38 for predicting no change", "work of separation": "an error in a change of 1.04 J/m², against a bar of 0.45 and 0.54 for predicting no change"}}, "known_limit": "Against measurements of liquid metals on crystals with a gap, this method's works of separation did worse than predicting no change. They are those of ideal, clean faces, and can be many times the measured ones, above all on diamond, SiC and nitrides. Our DFT code often warns that a k-mesh, which is shifted off Γ, lacks the crystal's symmetry. For 107 bulk crystals with that warning, the HSE06 gaps were within 0.1 eV of VASP's. Its effect on the slabs is untested.", "warnings": ["Nothing tests how far the two crystals would react in time, or whether this interface could be grown. Other faces, endings or oxygen contents can give very different values."], "caution": "Some of these results are doubtful; see the notes after them.", "substrate": {"formula": "CdS", "space_group": "F-43m", "lattice_lengths_A": [5.862, 5.862, 5.862], "face": "(110)", "cells_in_the_ending": 1, "outer_planes_before_relaxing": "CdS, CdS at 2.1 Å", "on_the_relaxed_bare_face": "each element's outermost atom lies at a depth of 0.0 Å for S and 0.7 Å for Cd", "hse06_gap_eV": 2.11, "r2scan_rvv10_gap_without_spin_orbit_coupling_eV": 1.5, "spin_orbit_coupling_included": true, "bare_ionisation_energy_eV": 6.69, "bare_electron_affinity_eV": 4.58}, "film": {"formula": "SrHg", "space_group": "Pm-3m", "lattice_lengths_A": [3.949, 3.949, 3.949], "face": "(110)", "cells_in_the_ending": 1, "outer_planes_before_relaxing": "SrHg, SrHg at 2.8 Å", "on_the_relaxed_bare_face": "each element's outermost atom lies at a depth of 0.0 Å for Sr and 0.1 Å for Hg", "note": "The lattice lengths are the unstrained crystal's, and the bare levels the strained film's.", "bare_work_function_eV": 2.71}, "fit": "1 cell of SrHg(110) on 1 of CdS(110), with [001] along [1-10], in 24.3 Å² and 32 atoms; the film is strained by +5.0% and +5.0% in the plane and −3.1% along its normal", "values": {"electron_barrier_eV": 0.21, "hole_barrier_eV": 1.9, "work_of_separation_J_per_m2": 1.51, "shortest_distance_across_A": 2.95, "interface_dipole_eV": -2.08}, "standard_errors": {"electron_barrier_eV": 0.2, "hole_barrier_eV": 0.2, "interface_dipole_eV": 0.2}, "definitions": {"electron_barrier_eV": "The substrate's conduction edge less the Fermi level.", "hole_barrier_eV": "The Fermi level less the substrate's valence edge.", "work_of_separation_J_per_m2": "The energy to part the interface into two relaxed slabs, with the film still strained.", "shortest_distance_across_A": "The shortest distance between an atom of the substrate and one of the film.", "interface_dipole_eV": "How far joining raises the film's levels against the substrate's, from where a common vacuum level puts them.", "standard_errors": "Rough allowances for tied endings, a field in a slab, charge in r²SCAN's bands or a semimetal's gap on the k-mesh. They aren't statistical, and leave out the method's own error."}, "search": ["the learned potential PET-MAD, with D3's dispersion, relaxed 32 placings, and has a work of separation of 1.51 J/m² for this one", "CdS ends, before relaxing and in one cell of its face, in CdS, CdS at 2.1 Å", "SrHg ends, before relaxing and in one cell of its face, in SrHg, SrHg at 2.8 Å"], "other_endings": [], "bonding": "shortest distance across 2.95 Å (Sr–S, the film's atom first); contacts within 1.17 times their covalent radii and 0.7 Å of both atoms' shortest: Sr–S 8.2 per nm² at 2.95 Å, Hg–Cd 8.2 per nm² at 3.04 Å, Sr–Cd 8.2 per nm² at 3.29–3.50 Å", "structure": {"cell_A": [[4.145, 0.0, 0.0], [0.0, 5.862, 0.0], [0.0, 0.0, 48.0]], "symbols": "Cd S Cd S Cd S Cd S Cd S Cd S Cd S Cd S Cd S Cd S Cd S Sr Hg Sr Hg Sr Hg Sr Hg Sr Hg", "substrate_atoms": 22, "positions_from_the_learned_potential_A": [[0.01, 0.44, 7.81], [2.08, 1.59, 7.16], [2.08, 2.96, 9.26], [0.01, 4.42, 9.43], [0.0, 0.05, 11.49], [2.08, 1.51, 11.4], [2.07, 2.93, 13.5], [0.0, 4.4, 13.5], [0.0, 0.0, 15.58], [2.07, 1.47, 15.58], [2.07, 2.93, 17.65], [0.0, 4.4, 17.65], [0.0, 0.0, 19.72], [2.07, 1.47, 19.72], [2.07, 2.93, 21.79], [0.0, 4.4, 21.79], [4.14, 0.0, 23.84], [2.07, 1.45, 23.86], [2.07, 2.93, 25.88], [4.14, 4.39, 25.94], [4.14, 5.57, 28.17], [2.06, 1.56, 28.02], [4.14, 2.36, 40.84], [2.06, 5.29, 40.71], [0.0, 5.29, 38.11], [2.07, 2.36, 38.19], [4.14, 2.36, 35.43], [2.07, 5.29, 35.43], [4.14, 5.26, 32.78], [2.06, 2.22, 32.67], [4.13, 2.54, 29.84], [2.07, 5.33, 30.32]], "relaxed_positions_A": [[0.01, 0.44, 7.81], [2.08, 1.59, 7.16], [2.08, 2.96, 9.26], [0.01, 4.42, 9.43], [0.0, 0.05, 11.49], [2.08, 1.51, 11.4], [2.07, 2.93, 13.5], [0.0, 4.4, 13.5], [0.0, 0.0, 15.58], [2.07, 1.47, 15.58], [2.07, 2.93, 17.65], [0.0, 4.4, 17.65], [0.0, 0.0, 19.72], [2.07, 1.47, 19.72], [2.07, 2.93, 21.79], [0.0, 4.4, 21.79], [4.14, 0.0, 23.86], [2.07, 1.46, 23.85], [2.07, 2.92, 25.91], [4.14, 4.39, 25.93], [4.14, 5.55, 28.19], [2.07, 1.54, 28.04], [4.14, 2.34, 40.84], [2.06, 5.27, 40.71], [0.0, 5.27, 38.11], [2.07, 2.33, 38.19], [4.14, 2.34, 35.43], [2.07, 5.27, 35.43], [4.14, 5.26, 32.84], [2.07, 2.22, 32.69], [4.14, 2.5, 29.9], [2.07, 5.31, 30.4]], "largest_force_eV_per_A": 0.01}, "notes_on_the_results": {"warnings": ["The Fermi level has reached r²SCAN's own conduction band, whose carriers hold it back, so the barriers are less sure. The edges are read just behind the relaxed atoms."]}, "run_times": ["structure search with the learned potential PET-MAD and D3 (32 atoms): 86 s on 16 vCPUs (AMD EPYC).", "r²SCAN+rVV10 potentials and edges of a bulk crystal in our DFT code (2 atoms): 13 s on 16 vCPUs (Intel Xeon).", "HSE06 band edges of a bulk crystal in our DFT code (2 atoms): 7 s on 16 vCPUs (Intel Xeon).", "r²SCAN+rVV10 relaxation of a slab in our DFT code, 2 runs (22 to 32 atoms): 25 to 108 s each on 16 vCPUs (AMD EPYC, Intel Xeon).", "r²SCAN+rVV10 single point of a slab in our DFT code, 2 runs (22 to 32 atoms): 24 to 91 s each on 16 vCPUs (AMD EPYC, Intel Xeon).", "r²SCAN+rVV10 relaxation of a slab in our DFT code (10 atoms): 34 s on 16 vCPUs (AMD EPYC).", "r²SCAN+rVV10 single point of a slab in our DFT code (10 atoms): 19 s on 16 vCPUs (AMD EPYC)."]}